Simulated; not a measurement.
{"reaction": "Si(CH3)3(OCH3) + Si(OH)(CH3)(OSiH3)2 → Si(CH3)(OSiH3)2(OSi(CH3)3) + CH3OH", "site": "Si(OH)(CH3)(OSiH3)2 stands for a silanol beside a methyl. The surface is a low-k SiOCH.", "what": "Exchange. It breaks Si–O and H–O, and makes Si–O and H–O.", "about": "In area-selective deposition, unwanted growth often starts at a few sites or flaws of the surface that should stay bare. This is one first reaction at such a site, of a precursor, a fragment of one, an inhibitor, a co-reactant or a by-product. The second reactant is a small molecule that stands for one site of a surface, and its other groups only cap the bonds that would go on into the solid. It's free in the gas, so it lacks the solid's stiffness, crowding and neighbouring sites, and a cap that bends round and binds can set a value or a trend. Each molecule is taken as a monomer, though some dimerise, as many of Al's do. The entropies and rates are those of two free molecules, so they don't give a chance of sticking to a surface. The reaction was listed by rule, so the same pair may react faster in another way, and its molecules may never have been made. A complex may be held by a cap, and needn't be the lowest. Formulas show which atoms were joined at the start, and no multiple bonds.", "method": {"program": "PySCF 2.15.1, in Gaussian basis sets with density fitting. Elements beyond Kr have scalar-relativistic core potentials, and lighter ones no relativity.", "search": "The learned potential OrbMol-v2 searched each molecule's shapes, conformers and spins. It sought the path from random guesses with the bonds half made, and by drawing the free molecules together, and followed each saddle down on both sides. Isomers of one complex are taken to interconvert freely.", "structures": "The lowest few forms of each molecule and the lowest path's saddles were relaxed in ωB97X-D3(BJ), in def2-TZVP with def2-SVP on C and H. So were that path's intermediates, and the reactants' complex and the deepest one where the potential binds them by over 34 kJ/mol, in one whole spin. That functional also gave the harmonic vibrations (by finite differences), the dipoles, the Mayer bond orders and the Hirshfeld charges, whose free atoms are spherical, spin-restricted Hartree–Fock ones.", "energies": "Single points on those structures in def2-TZVPD, with no counterpoise correction. ωB97M-V is the main method, and each molecule has the spin that is lowest in it. Open shells are unrestricted, and so is a singlet saddle, pair's complex or molecule with a partly filled d shell, where ωB97X-D3(BJ) finds that lower. Those states were tested for stability only in that functional, from which the others start. The d⁰ molecules of Cr, Ru and Os were tested too, unless a doubt says otherwise, but are taken as open shells only where all four functionals prefer that by 8 kJ/mol or more, since exact exchange favours it. Other singlet molecules are restricted and untested. r²SCAN has no exact exchange, and usually puts barriers too low. Spin–orbit coupling is left out, but for the levels of free O, OH and halogen atoms, which are from separate first-order PBE0 runs in our DFT code.", "thermal_terms": "Ideal gases at 1 bar, of rigid rotors with unscaled harmonic vibrations, each in one conformer. The entropy of modes under about 100 cm⁻¹ is damped by Grimme's formula. All the methods share these terms.", "rates": "Transition-state theory from the free reactants over each saddle, with Eckart's tunnelling. That is in series with their meeting, as hard spheres 5 Å across, and with the products' parting, by detailed balance with such a meeting (or for a single product, with its falling apart at kT/h). They're forward rates, in the limit of high pressure, with any complex in a steady state. An error of 10 kJ/mol changes one eightfold at 300 °C. The shared entropies' error can be tenfold too, and isn't in the spread."}, "known_errors": ["Against measurements on small molecules, ωB97M-V missed three of our five marks. Its reaction enthalpies are off by 7 kJ/mol on average (8%) in 27 cases with no transition metal, which passed, and by 20 (24%) in 14 with one, which missed. Its 16 rates of abstraction are off threefold on average, which passed. Its 12 other rates are off twentyfold, and their changes between like cases by 106%, which missed. The worst are its only two of transition metals: Ti(NMe2)4 with NH3 is ten million times too slow, for no known reason, and Fe(CO)4 with H2, which changes spin, 20,000 times too fast. Its 20 activation energies are off by 7 kJ/mol (42%), which missed. In that order CCSD(T), which lacks that Ti case, is off by 6%, 16%, elevenfold, eightfold and 21%. Four more cases have no calculated rate. Nearly all the rates are of silanes and germanes, and none is of Mo, W, Ru, Rh or Ir, nor of an exchange between centres, a silylation, an addition to an oxo or a transfer of O.", "In 47 random cases with a rate, most of them small, a separate search from other random starts gave one over ten times higher in 1 (2%), by 300,000 times, and over ten times lower in 2.", "DFT refines only the potential's lowest saddle for a stage, unless that fails. ", "No site's model was checked against a measurement on a surface. So a small difference between two sites may be chance."], "molecules": {"Si(CH3)3(OCH3)": {"spin": "singlet", "reacting_bonds": ["Si–O 1.66 Å, order 1.12"], "charges_e": ["Si +0.43"], "dipole_D": 1.14, "symmetry_number": 1}, "Si(OH)(CH3)(OSiH3)2": {"spin": "singlet", "reacting_bonds": ["H–O 0.96 Å, order 0.93"], "dipole_D": 0.54, "symmetry_number": 1}, "Si(CH3)(OSiH3)2(OSi(CH3)3)": {"spin": "singlet", "reacting_bonds": ["Si–O 1.66 Å, order 1.05"], "charges_e": ["Si +0.46"], "dipole_D": 1.05, "symmetry_number": 1}, "CH3OH": {"spin": "singlet", "reacting_bonds": ["H–O 0.96 Å, order 0.98"], "dipole_D": 1.78, "symmetry_number": 1}}, "reaction_enthalpy_at_298_K_kJ_mol": {"ωB97M-V": -26.1, "PW6B95-D3(BJ)": -30.9, "PBE0-D3(BJ)": -28.2, "r²SCAN-D4": -24.8, "range": "6.1 kJ/mol, 22% of their mean size", "signs": "agree"}, "of_which_zero_point_kJ_mol": 2.9, "reaction_entropy_at_298_K_J_mol_K": -36.2, "ωB97M-V_reaction_free_energy_at_1_bar_kJ_mol": {"100 °C": -12.5, "200 °C": -8.6, "300 °C": -4.7, "400 °C": -0.7}, "paths": [{"whole_spin": "singlet", "tries": 224, "path": "The lowest found. A lower one may exist.", "stages": [{"saddle_between": "the reactants' complex and the products' complex, by descents on the potential, whose saddle is like this one", "imaginary_mode_cm-1": "260i", "enthalpy_over_the_free_reactants_at_298_K_kJ_mol": {"ωB97M-V": 89.9, "PW6B95-D3(BJ)": 89.1, "PBE0-D3(BJ)": 88.6, "r²SCAN-D4": 88.3, "range": "1.6 kJ/mol, 2% of their mean size", "signs": "agree"}, "of_which_zero_point_kJ_mol": 5.4, "entropy_at_298_K_J_mol_K": -221.2, "parting": ["Si–O 1.88 Å, order 0.68", "H–O 1.41 Å, order 0.22"], "forming": ["Si–O 2.05 Å, order 0.52", "H–O 1.05 Å, order 0.72"], "charge_on_the_first_reactants_atoms_e": 0.17, "structure_Å": "C 0.00 0.00 0.00; H 0.71 -0.71 -0.45; H 0.35 1.03 -0.17; H -0.99 -0.13 -0.45; O -0.12 -0.21 1.41; Si 1.35 -0.49 2.55; C 2.63 -1.74 2.00; H 3.64 -1.31 2.01; H 2.63 -2.65 2.62; H 2.42 -2.05 0.96; C 2.16 1.13 1.93; H 1.51 2.00 2.06; H 2.49 1.09 0.88; H 3.07 1.30 2.54; C 1.07 -0.11 4.35; H 1.76 0.67 4.72; H 1.17 -1.01 4.96; H 0.04 0.26 4.48; C -1.81 -3.75 4.14; H -1.88 -4.76 4.57; H -2.60 -3.65 3.37; H -2.02 -3.02 4.94; Si -0.14 -3.45 3.41; O -0.01 -2.00 2.73; H -0.48 -1.14 1.72; O 0.17 -4.64 2.31; Si 0.68 -4.73 0.76; H 0.29 -3.51 0.00; H 2.16 -4.87 0.70; H 0.05 -5.91 0.12; O 1.00 -3.62 4.59; Si 2.08 -4.80 4.92; H 3.05 -4.97 3.80; H 2.83 -4.42 6.15; H 1.40 -6.10 5.15"}], "lowest_complexes_found": [{"what": "the reactants' complex", "enthalpy_over_the_free_reactants_at_298_K_kJ_mol": {"ωB97M-V": -40.1, "PW6B95-D3(BJ)": -39.6, "PBE0-D3(BJ)": -41.5, "r²SCAN-D4": -39.4, "range": "2.1 kJ/mol, 5% of their mean size", "signs": "agree"}, "entropy_at_298_K_J_mol_K": -194.9, "parting": ["Si–O 1.68 Å, order 0.96", "H–O 0.98 Å, order 0.89"], "forming": ["Si–O 3.77 Å, order 0.00", "H–O 1.78 Å, order 0.07"], "charge_on_the_first_reactants_atoms_e": 0.12}]}], "rates": {"°C": [100, 200, 300, 400], "log10_rate_constant_cm3_per_molecule_and_s": {"ωB97M-V": [-30.6, -27.8, -26.0, -24.7], "PW6B95-D3(BJ)": [-30.5, -27.8, -26.0, -24.7], "PBE0-D3(BJ)": [-30.4, -27.7, -25.9, -24.6], "r²SCAN-D4": [-30.4, -27.7, -25.9, -24.6], "range": [0.2, 0.1, 0.1, 0.1]}, "ωB97M-V_log10_chance_per_collision": [-21.1, -18.3, -16.6, -15.3], "ωB97M-V_limited_at_300_°C_by": "a saddle", "ωB97M-V_tunnelling_factor_at_the_highest_saddle": [1.0, 1.0, 1.0, 1.0]}, "run_times": ["search over shapes, conformers and spins, with the learned potential OrbMol-v2, 3 runs (6 to 18 atoms): 12 to 109 s each on 4 vCPUs (AMD EPYC).", "ωB97X-D3(BJ) relaxations and vibrations, and single points in four functionals, in PySCF, 2 runs (17 to 18 atoms): 464 to 1,464 s each on 8 vCPUs (AMD EPYC).", "search over shapes, conformers and spins, with the learned potential OrbMol-v2 (29 atoms): 266 s on 16 vCPUs (AMD EPYC).", "ωB97X-D3(BJ) relaxations and vibrations, and single points in four functionals, in PySCF (29 atoms): 3,114 s on 16 vCPUs (AMD EPYC).", "ωB97X-D3(BJ) relaxations and vibrations, and single points in four functionals, in PySCF (6 atoms): 31 s on 4 vCPUs (AMD EPYC).", "search for a reaction's path, with the learned potential OrbMol-v2, 2 runs (35 atoms): 1,035 to 1,507 s each on 16 vCPUs (Intel Xeon).", "ωB97X-D3(BJ) saddle search and vibrations, and single points in four functionals, in PySCF (35 atoms): 3,127 s on 32 vCPUs (AMD EPYC).", "ωB97X-D3(BJ) relaxation of a complex, its vibrations, and single points in four functionals, in PySCF (35 atoms): 3,322 s on 32 vCPUs (AMD EPYC)."]}